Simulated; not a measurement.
{"formula": "Sr2Al2GeO7", "space_group": "P2_1", "property": "lattice thermal conductivity", "of": {"temperature_K": 300}, "method": {"name": "the phonons' Boltzmann equation with three-phonon, four-phonon and isotope scattering, and wave-like tunnelling between branches, on forces from r²SCAN", "program": "The DFT code, phono3py 4.13 and FourPhonon 1.3, with our own scripts for the force constants", "known_error": "In our test of r²SCAN near 300 K on 44 crystals that are bonded in three dimensions, it lay typically 13% above single crystals' measured values and 50% above polycrystals', and one in ten was off by a factor of 2."}, "notes": ["The crystal is taken as perfectly ordered, and any mixing of its elements on one kind of site, as in a solid solution, would usually lower the conductivity, and greatly if their masses differ widely.", "The conductivity is a mean over directions, for the perfect lattice as it is at 0 K, whether or not that survives to this temperature.", "The force constants were fitted to the forces in 142 randomly displaced supercells, with Born charges found by perturbation theory with r²SCAN.", "The strongest bonds set the cubic forces' share, which says little of a loosely held atom.", "The carriers' medians are weighted by the heat that each mode carries, and that of the free path needn't be the product of the other two. These medians follow whichever modes still carry the heat, so more scattering can raise them.", "Branches are counted from the lowest at each wavevector.", "The phonons' mesh has 225 wavevectors, and a listed mode's share of the heat is that of all its equivalent wavevectors together. The modes nearest Γ also stand for the longer waves that the mesh misses, so their shares, and those of the lowest frequencies, depend on the mesh.", "Tunnelling between branches is in the conductivity, and is left out of the shares of the heat and of the medians.", "An element's sites are numbered in the order in which the structure lists them.", "Wavevectors q are in the reciprocal axes of the conventional cell.", "The remaining notes are on the crystal's structure and ground state.", "The gap in r²SCAN is typically 20 to 30% too narrow, by our tests."], "structure": {"cell": {"a": 5.337, "b": 7.921, "c": 7.93, "beta": 90.72}, "sites": [["Sr", "2a", 0.0058, 0, 0.3988], ["Sr", "2a", 0.0176, 0.3219, 0.0749], ["Al", "2a", 0.4681, 0.5225, 0.8949], ["Al", "2a", 0.4991, 0.6673, 0.25], ["Ge", "2a", 0.4644, 0.8097, 0.6082], ["O", "2a", 0.2101, 0.0236, 0.111], ["O", "2a", 0.2135, 0.3069, 0.3924], ["O", "2a", 0.3114, 0.7452, 0.4184], ["O", "2a", 0.3182, 0.335, 0.8236], ["O", "2a", 0.3187, 0.0051, 0.6519], ["O", "2a", 0.3237, 0.5744, 0.0874], ["O", "2a", 0.3295, 0.6747, 0.7572]], "relaxed_in": "r²SCAN", "starting_structure": "a guess, made by putting other elements into another crystal's structure, and relaxing or resizing it with learned potentials"}, "values": {"conductivity_W_per_m_K": 3.5, "conductivity_by_axis_W_per_m_K": {"a": 3.0, "b": 3.8, "c": 3.6}, "isotopically_pure_conductivity_W_per_m_K": 3.5, "conductivity_in_100_nm_grains_W_per_m_K": 2.2, "conductivity_by_axis_within_one_100_nm_grain_W_per_m_K": {"a": 1.9, "b": 2.5, "c": 2.4}, "frequency_below_which_heat_is_carried_in_100_nm_grains_cm-1": {"50%": 63, "90%": 311}, "percent_of_heat_by_the_lowest_three_branches_in_100_nm_grains": 63, "lattice_thermal_diffusivity_mm2_per_s": 1.6, "isochoric_heat_capacity_MJ_per_m3_K": 2.15, "heat_carriers": {"median_free_path_nm": 61, "median_speed_km_per_s": 3.2, "median_lifetime_ps": 18, "percent_of_heat_capacity_that_carries_half_the_heat": 0.3}, "frequency_below_which_heat_is_carried_cm-1": {"50%": 51, "90%": 177}, "percent_of_heat_by_frequency_cm-1": {"0 to 50": 50, "50 to 100": 32, "100 to 150": 6, "150 to 200": 3, "200 to 250": 1, "250 to 300": 1, "300 to 350": 2, "over 350": 4}, "percent_of_heat_by_branch": {"1": 20, "2": 37, "3": 20, "4": 4, "5": 1, "6": 1, "7 to 72": 18}, "modes_that_carry_the_most_heat": [{"branch": 2, "at": "q = (0, 1/5, 0)", "equivalent_wavevectors": 2, "frequency_cm-1": 33, "speed_km_per_s": 3.8, "lifetime_ps": 66, "percent_of_heat": 6.7}, {"branch": 3, "at": "q = (1/9, 0, 0)", "equivalent_wavevectors": 2, "frequency_cm-1": 42, "speed_km_per_s": 6.0, "lifetime_ps": 33, "percent_of_heat": 6.5}, {"branch": 2, "at": "q = (0, 0, 1/5)", "equivalent_wavevectors": 2, "frequency_cm-1": 33, "speed_km_per_s": 3.7, "lifetime_ps": 61, "percent_of_heat": 6.1}, {"branch": 3, "at": "q = (0, 1/5, 0)", "equivalent_wavevectors": 2, "frequency_cm-1": 54, "speed_km_per_s": 5.7, "lifetime_ps": 22, "percent_of_heat": 5.1}, {"branch": 3, "at": "q = (0, 0, 1/5)", "equivalent_wavevectors": 2, "frequency_cm-1": 53, "speed_km_per_s": 5.5, "lifetime_ps": 20, "percent_of_heat": 4.4}, {"branch": 1, "at": "q = (1/9, 1/5, 0)", "equivalent_wavevectors": 4, "frequency_cm-1": 39, "speed_km_per_s": 3.3, "lifetime_ps": 32, "percent_of_heat": 4.1}, {"branch": 2, "at": "q = (1/9, 1/5, 0)", "equivalent_wavevectors": 4, "frequency_cm-1": 40, "speed_km_per_s": 3.5, "lifetime_ps": 27, "percent_of_heat": 3.8}, {"branch": 2, "at": "q = (0, 1/5, 1/5)", "equivalent_wavevectors": 4, "frequency_cm-1": 41, "speed_km_per_s": 3.1, "lifetime_ps": 25, "percent_of_heat": 2.9}], "heat_capacity_weighted_anharmonic_linewidth_percent_of_frequency": 2.0, "cubic_forces_at_classical_thermal_displacements_percent_of_harmonic": 16, "four_phonon_percent_of_heat_carrying_phonons_scattering": 9, "tunnelling_percent_of_conductivity": 12}, "ground_state": {"method": "r²SCAN", "program": "dft", "energy_above_hull_meV_per_atom": 0, "magnetic_order": "none"}, "notes_on_the_results": {"notes": ["The conductivity would be 9% higher without four-phonon scattering, and unchanged in the relaxation-time approximation.", "Our own correction for the longest sound waves, which phono3py's mesh samples poorly, gives 20% of the conductivity.", "The grains' walls are taken to scatter every phonon. The conductivity in grains includes 0.43 W/(m K) of tunnelling, which was calculated again with the walls' scattering added to the modes' widths. The values by axis within one grain include tunnelling.", "Tunnelling isn't calculated again for the mean values without four-phonon scattering and with one isotope of each element, but is held at 0.42 W/(m K).", "By the fitted force constants, the lowest optical mode at Γ is 73 cm⁻¹, with 94% of its kinetic energy on Sr (61% on Sr2 and 33% on Sr1); and the lowest mode of the waves that double the cell, at q = (0, 0, 1/2), is 55 cm⁻¹, with 48% of its kinetic energy on Sr (32% on Sr1 and 17% on Sr2), 27% on O (10% on O5) and 20% on Ge. A mode can be low because its atoms are heavy, so these shares needn't show which atom is held most loosely.", "A separate calculation of its harmonic spectrum, by frozen waves, found no imaginary mode at its own wavevectors."]}, "run_times": {"this_property": ["Drawing of randomly displaced supercells: 4 s on 4 vCPUs (Intel Xeon).", "r²SCAN single point, 146 runs: from 7 s (72 atoms, 4 k-points) to 32 s (120 atoms, 2×2×2 k-mesh) on 16 vCPUs, summing to 31 min.", "r²SCAN DFPT permittivity and Born charges with their ground state (24 atoms, 24 k-points, further k-points of its own for the field's response): 33 s on 16 vCPUs (AMD EPYC).", "phono3py and FourPhonon, phonon Boltzmann transport with three-phonon scattering and randomly sampled four-phonon processes, after a fit of force constants to given forces (24 atoms, 225 three-phonon q-points): 17 min on 16 vCPUs (AMD EPYC).", "Together these used 13 vCPU-hours."]}}